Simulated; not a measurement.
{"material": "perovskite LaLuO₃, stress-free", "wanted": "its energy against competing phases", "series": ["perovskite LaMO₃, stress-free: M changes", "perovskite ALuO₃, stress-free: A changes"], "method": "Plane-wave PAW DFT in VASP 6.6.1 (a patched build, r10), at 0 K and without spin, in a neutral periodic cell, La₄Lu₄O₁₂. It has a cutoff of 600 eV, mostly the GW potentials, a correction for Pulay stress, and 16 k-points, moved a quarter of a step off Γ. The 4f shell of Lu is held in the core. The learned potential PET-MAD searched for distortions from 34 shaken starts, and PBEsol relaxed its lowest minimum. Each functional relaxed the atoms and the lattice itself, and went on downhill wherever a vibration at Γ was unstable, alone or with a strain, whose stiffness was taken from the learned potential. So only distortions with this cell's period were tried. Each other phase has its own search and relaxations, in a cell and on a k-mesh of its own. The ilmenite-type and 4H hexagonal cells had no test of their vibrations in DFT. HSE06's energies are for the r²SCAN+rVV10 structures, as PBEsol's on a fine k-mesh plus the hybrid's change from it on a coarse one.", "definitions": "A formula unit is that of the undoped host, LaLuO₃, with its share of any added or missing atoms. Energies have no zero-point or thermal part, and no surfaces. A cell's framework is the bonds of the cations on Lu's sites, up to 1.3 times each one's mean length. The cell counts as its phase while it keeps most of the ideal framework's bonds, gains few others, and keeps roughly its shape, so it may be tilted, distorted, or rebuilt around a dopant. Coordinations are Hoppe's effective ones.", "known_errors": ["These energies have no check against measurements for such oxides.", "In four cases, finer k-meshes moved these energies by up to 1.5 meV per formula unit (6% of that difference), and HSE06's by up to 4 meV (1% of that one).", "The learned potential slightly favours polar forms. Of the first 135 cells that were searched again from another seed, two ended lower, by 1 and 4 meV per formula unit. "], "doubts": ["Some of these results are doubtful; see the notes after them."], "the ilmenite-type phase's energy over the perovskite one's, in meV per formula unit": {"r²SCAN+rVV10": 466.1, "PBEsol": 371.1, "LDA": 422.6, "methods_agree_on_the_sign": "yes"}, "the 4H hexagonal phase's energy over the perovskite one's, in meV per formula unit": {"r²SCAN+rVV10": 685.7, "PBEsol": 598.4, "LDA": 667.7, "HSE06": 568.2, "methods_agree_on_the_sign": "yes"}, "each_phase_in_r²SCAN+rVV10": {"perovskite": {"space_group": "Pnma", "a_b_c_A": [4.151, 4.151, 4.15], "volume_per_formula_unit_A3": 71.48, "mean_bond_A_and_coordination": {"La": [2.485, 5.8], "Lu": [2.188, 6.0]}, "framework's_bonds": {"ideal": 24, "lost": 0, "new": 0}, "largest_shift_from_an_ideal_site_A": 0.73, "HSE06_gap_eV": 6.59}, "ilmenite-type": {"no_value": {"HSE06": "The electrons didn't reach self-consistency in HSE06."}, "space_group": "R-3", "a_b_c_A": [5.849, 5.849, 15.344], "volume_per_formula_unit_A3": 75.76, "mean_bond_A_and_coordination": {"La": [2.424, 5.7], "Lu": [2.217, 5.9]}, "framework's_bonds": {"ideal": 12, "lost": 0, "new": 0}, "largest_shift_from_an_ideal_site_A": 0.12}, "4H hexagonal": {"space_group": "P31c", "a_b_c_A": [5.872, 5.872, 10.359], "volume_per_formula_unit_A3": 77.34, "mean_bond_A_and_coordination": {"La": [2.45, 5.5], "Lu": [2.19, 5.8]}, "framework's_bonds": {"ideal": 24, "lost": 0, "new": 0}, "largest_shift_from_an_ideal_site_A": 1.07, "HSE06_gap_eV": 5.64}}, "notes_on_the_results": {"doubts": ["From some starts the learned potential relaxed the 4H hexagonal cell into another structure, which it put about 243 meV per formula unit lower, so that cell is probably only metastable."]}, "run_times": ["a search with the learned potential PET-MAD, 3 runs (10 to 20 atoms): 31 to 127 s each on 16 vCPUs (AMD EPYC).", "PBEsol relaxation in VASP, 6 runs (10 to 20 atoms): 60 to 284 s each on 16 vCPUs (AMD EPYC).", "PBEsol forces on displaced atoms in VASP, 2 runs (20 atoms): 1,016 to 1,039 s each on 16 vCPUs (AMD EPYC).", "r²SCAN+rVV10 relaxation in VASP, 3 runs (10 to 20 atoms): 201 to 884 s each on 16 vCPUs (AMD EPYC).", "PBEsol permittivity and Born charges by perturbation theory in VASP, 2 runs (20 atoms): 703 to 992 s each on 16 vCPUs (AMD EPYC).", "r²SCAN+rVV10 forces on displaced atoms in VASP, 2 runs (20 atoms): 862 to 1,142 s each on 16 vCPUs (AMD EPYC, Intel Xeon).", "r²SCAN+rVV10 relaxation under constant forces in VASP (20 atoms): 805 s on 16 vCPUs (AMD EPYC).", "r²SCAN+rVV10 levels on a fine mesh in VASP (20 atoms): 294 s on 16 vCPUs (AMD EPYC).", "PBEsol relaxation under constant forces in VASP (20 atoms): 204 s on 16 vCPUs (AMD EPYC).", "PBEsol levels on a fine mesh in VASP, 4 runs (10 to 20 atoms): 56 to 250 s each on 16 vCPUs (AMD EPYC).", "LDA relaxation in VASP, 3 runs (10 to 20 atoms): 56 to 355 s each on 16 vCPUs (AMD EPYC).", "LDA forces on displaced atoms in VASP (20 atoms): 530 s on 16 vCPUs (Intel Xeon).", "LDA permittivity and Born charges by perturbation theory in VASP (20 atoms): 821 s on 16 vCPUs (AMD EPYC).", "LDA relaxation under constant forces in VASP (20 atoms): 188 s on 16 vCPUs (AMD EPYC).", "LDA levels on a fine mesh in VASP (20 atoms): 251 s on 16 vCPUs (AMD EPYC).", "HSE06 single point in VASP, 2 runs (20 atoms): 500 to 566 s each on 32 vCPUs (AMD EPYC).", "dielectric-dependent hybrid single point in VASP (20 atoms): 356 s on 32 vCPUs (AMD EPYC).", "r²SCAN+rVV10 permittivity and Born charges in finite fields in VASP (20 atoms): 2,899 s on 32 vCPUs (AMD EPYC).", "a hybrid's single point in VASP, with no result, 2 runs: 6,355 to 7,248 s each on 32 vCPUs (AMD EPYC, Intel Xeon).", "a relaxation with the learned potential PET-MAD (20 atoms): 41 s on 8 vCPUs (AMD EPYC)."]}